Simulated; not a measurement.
{"formula": "Mg2Pd3Ag", "space_group": "P-3m1", "property": "plasma frequency and Fermi velocity", "method": {"name": "r²SCAN", "program": "The DFT code and BoltzTraP2 26.3.1", "known_error": "In our tests on 28 metals, its plasma frequencies missed the measured ones by 13% in the median and were mostly too high, most of all in the magnets Fe and FeSn, at 1.7 and 2.6 times the measured."}, "notes": ["BoltzTraP2 interpolated the bands from 1661 irreducible k-points. The sums over the Fermi surface are at 300 K, without spin–orbit coupling. The plasma frequency is Drude's, unscreened. All electrons are taken to have one mean free path λ, which isn't calculated. Correlations that make electrons heavier are left out."], "structure": {"cell": {"a": 4.458, "c": 5.483}, "sites": [["Mg", "2d", "1/3", "2/3", 0.1811], ["Pd", "1a", 0, 0, 0], ["Pd", "2d", "1/3", "2/3", 0.6846], ["Ag", "1b", 0, 0, 0.5]], "relaxed_in": "r²SCAN", "starting_structure": "a guess, made by putting other elements into another crystal's structure, and relaxing or resizing it with learned potentials"}, "values": {"plasma_frequency_eV": 5.34, "rms_fermi_velocity_1e5_m_per_s": 6.98, "resistivity_times_mean_free_path_1e-16_ohm_m2": 13.9, "lowest_plasma_frequency_eV": 4.72, "highest_plasma_frequency_eV": 5.62, "resistivity_times_mean_free_path_along_best_axis_1e-16_ohm_m2": 13.0, "resistivity_times_mean_free_path_along_worst_axis_1e-16_ohm_m2": 16.1}, "ground_state": {"method": "r²SCAN", "program": "dft", "energy_above_hull_meV_per_atom": 1, "magnetic_order": "none"}, "notes_on_the_results": {"notes": ["The plasma frequency is 5.62 eV in the ab plane and 4.72 along c, with a root mean square of 5.34. On their own k-mesh, these sums have 0.35 states per eV and atom at the Fermi level.", "The resistivity times λ is 13.0 × 10⁻¹⁶ Ω m² in the ab plane and 16.1 along c, with a harmonic mean of 13.9."]}, "run_times": {"this_property": ["r²SCAN single point with band energies, 5 runs (6 atoms, 525 k-points): from 12 s (bands at 101 k-points) to 22 s (bands at 320 k-points) on 4 vCPUs (AMD EPYC), summing to 92 s.", "r²SCAN single point with band energies, 3 runs (6 atoms, 525 k-points): from 10 s (bands at 830 k-points) to 13 s (bands at 831 k-points) on 16 vCPUs (AMD EPYC), summing to 34 s.", "BoltzTraP2, band interpolation and Boltzmann transport, 4 runs (6 atoms): from 11 s (4 bands, 101 irreducible k-points) to 27 s (5 bands, 1,661 irreducible k-points) on 4 vCPUs (AMD EPYC), summing to 65 s.", "Together these used 20 vCPU-minutes."]}}